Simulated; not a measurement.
{"material": "amorphous Ge₃₄Sb₁₁Se₅₅", "family": "chalcogenide glasses", "design": {"Ge": 34, "As": 0, "Sb": 11, "Si": 0, "Ga": 0, "chalcogens": {"Se": 100}}, "nominal_atomic_percent": {"Ge": 34, "Sb": 11, "Se": 55.0}, "method": "One small cell of this glass, which a learned potential quenched from the melt. r²SCAN-D3 in the DFT code relaxed the atoms without spin, in a cell whose volume the potential had set, and HSE06 was run on the result. A gap lies between a cell's highest filled and lowest empty levels at Γ. The gap without tail states leaves about four orbitals per hundred atoms out of each band. The formation energy is from the elements' crystals, with no correction. The quench is many orders of magnitude faster than any real melt's, and the glass has no hydrogen or pores, so a deposited film may be denser or lighter. This composition may crystallise or unmix when it is really melted. In tests r²SCAN-D3 lowered the potential's resting cells by 20 to 75 meV/atom, so the potential's structures are approximate.", "check_against_measurements": "None of these values has been checked against measurements.", "atoms_in_the_cell": {"Ge": 27, "Sb": 8, "Se": 44}, "shows_crystalline_order": false, "formation_energy_ev_per_atom": -0.143, "r2scan_gap_ev": 0.998, "r2scan_gap_without_tail_states_ev": 1.5, "hse06_gap_ev": 1.377, "hse06_gap_without_tail_states_ev": 1.873, "relaxation": {"converged": true, "steps": 15, "energy_change_ev": -3.514, "largest_force_left_ev_per_angstrom": 0.041}, "structure_from_the_learned_potential": {"cubic_cell_side_angstrom": 13.144, "positions_angstrom": {"Ge": [[6.419, 12.121, 9.282], [3.76, 2.623, 2.233], [3.659, 4.485, 3.93], [7.433, 6.47, 10.333], [2.722, 6.5, 11.654], [4.272, 4.79, 7.182], [10.727, 1.956, 1.092], [9.426, 7.163, 4.048], [8.573, 1.039, 8.552], [13.105, 5.158, 9.833], [11.094, 12.4, 10.401], [9.803, 4.628, 8.314], [6.111, 9.418, 3.525], [12.215, 9.66, 2.381], [10.982, 12.602, 0.809], [10.152, 3.141, 12.036], [4.823, 11.976, 2.338], [0.724, 10.666, 8.439], [11.215, 5.309, 11.42], [7.127, 7.635, 6.505], [2.444, 9.232, 1.159], [1.516, 2.455, 6.801], [0.273, 12.425, 5.282], [1.943, 3.255, 12.339], [9.464, 0.494, 4.96], [8.579, 6.01, 0.476], [4.415, 3.158, 11.841]], "Sb": [[1.96, 12.937, 10.652], [0.199, 7.913, 6.713], [4.788, 1.156, 5.888], [11.168, 3.573, 4.244], [9.947, 9.35, 12.431], [4.721, 7.038, 3.275], [1.581, 1.408, 1.131], [4.71, 9.329, 9.409]], "Se": [[11.736, 1.348, 5.587], [12.761, 13.046, 12.205], [12.692, 3.02, 2.077], [9.868, 9.68, 1.877], [9.205, 11.942, 12.129], [1.321, 7.132, 9.811], [7.947, 4.015, 12.371], [2.112, 4.833, 5.816], [0.516, 13.028, 8.469], [2.372, 8.211, 3.291], [7.66, 5.913, 2.658], [4.821, 7.378, 5.978], [4.406, 5.25, 10.52], [12.174, 4.86, 7.619], [4.704, 11.441, 7.812], [6.586, 1.265, 9.831], [9.202, 2.338, 2.995], [10.452, 1.777, 9.897], [5.566, 3.72, 5.234], [3.98, 8.149, 12.817], [7.278, 8.546, 8.724], [10.951, 6.281, 0.473], [12.207, 8.13, 4.24], [8.326, 2.136, 6.481], [11.827, 9.539, 8.081], [0.926, 3.005, 10.217], [8.626, 5.831, 6.132], [1.337, 5.393, 0.071], [3.718, 2.206, 8.057], [0.2, 8.986, 0.385], [5.931, 10.805, 11.164], [8.068, 9.312, 5.013], [8.577, 11.826, 8.237], [6.64, 10.655, 1.555], [1.978, 9.858, 6.588], [4.982, 4.16, 0.842], [12.913, 11.921, 2.816], [1.835, 10.326, 10.535], [9.948, 6.707, 9.863], [7.591, 7.95, 12.511], [3.003, 11.627, 0.844], [5.601, 1.067, 2.587], [2.276, 1.025, 4.836], [4.556, 10.999, 4.479]]}}, "structure_relaxed_by_dft": {"cubic_cell_side_angstrom": 13.144, "positions_angstrom": {"Ge": [[6.216, 12.205, 9.502], [3.332, 2.828, 2.275], [3.533, 4.755, 3.93], [7.293, 6.628, 10.75], [2.634, 6.323, 11.569], [4.585, 4.607, 7.187], [10.685, 1.96, 0.908], [9.811, 7.714, 4.338], [8.454, 0.659, 8.241], [12.921, 4.9, 9.943], [10.901, 12.236, 10.142], [9.678, 4.358, 8.116], [6.258, 9.75, 3.838], [12.593, 9.549, 2.75], [11.375, 12.603, 0.662], [9.527, 2.848, 11.893], [4.83, 12.06, 2.422], [0.596, 10.483, 8.322], [10.876, 4.935, 11.356], [7.261, 7.52, 6.801], [2.654, 9.217, 1.066], [1.602, 2.504, 6.957], [0.098, 12.783, 5.341], [2.225, 3.078, 12.238], [9.5, 0.375, 4.428], [8.897, 6.302, 0.601], [4.736, 3.195, 11.963]], "Sb": [[1.584, 12.897, 10.652], [0.265, 7.631, 6.696], [4.908, 1.265, 5.488], [10.727, 3.881, 4.158], [10.184, 9.612, 12.769], [5.299, 7.261, 3.347], [1.354, 1.456, 1.059], [4.286, 9.566, 9.651]], "Se": [[11.386, 1.652, 5.505], [12.406, 0.482, 11.702], [12.641, 3.128, 1.785], [10.2, 9.752, 2.296], [9.297, 12.093, 12.351], [0.982, 7.026, 9.955], [7.842, 4.42, 12.759], [2.265, 4.854, 6.112], [0.508, 12.856, 8.266], [2.858, 8.161, 3.131], [8.537, 6.086, 2.914], [4.945, 7.409, 5.939], [4.395, 5.194, 10.48], [12.082, 4.773, 7.707], [4.404, 11.677, 8.075], [6.768, 1.335, 9.799], [9.016, 2.358, 2.802], [10.543, 1.278, 9.018], [5.612, 3.786, 4.902], [3.945, 8.084, 12.533], [6.726, 8.555, 9.016], [11.194, 6.415, 0.085], [12.79, 7.534, 4.057], [7.849, 1.496, 6.08], [11.727, 9.375, 7.75], [1.212, 2.964, 10.019], [9.1, 5.258, 5.831], [1.311, 5.147, 13.096], [3.953, 2.103, 7.84], [0.341, 8.99, 0.583], [5.522, 11.067, 11.423], [8.023, 9.555, 5.41], [8.276, 11.451, 8.517], [6.981, 11.116, 1.998], [2.134, 9.509, 6.824], [4.737, 4.336, 1.023], [0.516, 11.588, 3.209], [1.227, 10.278, 10.632], [9.682, 6.415, 9.761], [7.832, 8.279, 12.794], [3.18, 11.533, 0.782], [5.257, 1.235, 2.322], [1.931, 1.215, 4.732], [4.473, 11.206, 4.607]]}}, "run_times": ["a learned potential's quench at 0.5 K/ps in LAMMPS, 4 melts to a run, 4 runs (400 atoms): 4,387 to 7,030 s each on 4 vCPUs (AMD EPYC, Intel Xeon).", "a learned potential's quench of 6 small cells in LAMMPS (78 atoms): 319 s on 4 vCPUs (AMD EPYC).", "r²SCAN-D3 relaxation, 6 runs (78 to 81 atoms): 242 to 557 s each on 16 vCPUs (AMD EPYC, Intel Xeon).", "r²SCAN-D3 single point, 6 runs (78 to 81 atoms): 9 to 28 s each on 16 vCPUs (AMD EPYC, Intel Xeon).", "HSE06 single point, 6 runs (78 to 81 atoms): 30 to 52 s each on 16 vCPUs (AMD EPYC, Intel Xeon)."]}